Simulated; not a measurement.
{"property": "nucleation of a metal on a surface: a small cluster, flat against heaped", "metal": "Al", "atoms": 6, "substrate": "α-cristobalite SiO₂(101) with 4.9 single silanols per nm²", "series": ["Al clusters on α-cristobalite SiO₂(101) with 4.9 single silanols per nm², by the number of atoms", "Clusters of 6 atoms on α-cristobalite SiO₂(101) with 4.9 single silanols per nm², by the metal", "Clusters of 6 Al atoms, by the substrate"], "slab": "The slab was cut from the bulk crystal, with two sheets of tetrahedra. Its lowest layers are held at the bulk's places, and their cut bonds are capped with H. Its top was annealed with the learned potential PET-MAD-S 1.6, and r²SCAN+rVV10 then chose among several forms. Its cell has 112 atoms.", "method": "Plane-wave PAW DFT, with a dipole correction, a 2×2 k-mesh and 0.03 eV of Gaussian smearing, from which the energies are extrapolated to none. r²SCAN+rVV10 (cutoff 570 eV) chose the structures. PBEsol (510 eV) and rev-vdW-DF2 (510 eV) relaxed those again wherever they give a value, with no wider search. All are on r²SCAN+rVV10's lattice. HSE06+D3(BJ) (510 eV) gives single points on r²SCAN+rVV10's structures. In the DFT code each final energy had a search for lower electronic states with collinear spins, which doesn't try every magnetic order. There is no spin–orbit, zero-point or thermal term, and no vibrations were calculated. The free atom is in each method's lowest state, which needn't be the real atom's.", "search": "The learned potentials PET-MAD-S v1.6.0 and PET-OMat-S v1.0.0 (with D3) and a third one relaxed 530 random, grown and altered starts, and any that split or came within 4.3 Å of its periodic image was dropped. r²SCAN+rVV10 at 450 eV on a 1×1 k-mesh shifted off Γ began to relax 21 of their low structures, and went on with 9, of which 5 had the full settings. A potential also chose some of the relaxations' steps, but every structure here ends on DFT's own forces (at most 0.06 eV/Å, or 0.08 in the other relaxed methods).", "definitions": "A cluster is heaped if an atom sits on top of others, or stands over 1.2 Å above one and clearly further from the slab, so an upright one counts. Any other is called flat, and can be tilted, puckered or even three-dimensional. Either may be a saddle. One under which a bond of the slab has parted counts apart, as reacted. Reactions, alloying and defects weren't searched for. But for their difference, the energies are of the lower of flat and heaped, and a positive binding is a gain.", "known_errors": "This method missed our own marks against measurements. In r²SCAN+rVV10, dimers' binding on metals had a median error of 47% (0.09 eV; always guessing the measured median gives 34%), too strong in 6 of 14, with the right sign in 10 of 11 changes over 0.1 eV. Lone atoms' binding, nearly all on metals, had a median error of 26% (0.53 eV; always guessing the measured median gives 15%), too strong in 21 of 26, with the right sign in 48 of 62 changes over 0.1 eV. Whether the flat cluster of six is the lower gave the observed wetting in 50 of 59 pairs, and wrongly said 'wets' in 9 and 'does not wet' in 0, while guessing that metals alone are wetted gets 50. No nitride, silica or passivated face was among these. A search of twice the effort from another seed, on 25 random pairs of this sort, ended over 0.1 eV lower for 8 of 129 structures and as much higher for 1 (by at most 1.2 eV, or 11% of that one's binding against free atoms). It found 6 forms that the first hadn't, and missed 3. With a denser mesh (and a metal one layer thicker) or a wider sheet, the binding per atom of 12 clusters of four against free atoms moved by at most 0.09 eV (2%). Heaped less flat moved by at most 0.11 eV (10% of its mean size), but for one case whose new search missed the lowest heap, by 2.0 eV.", "doubts": ["Some of these results are doubtful; see the notes after them."], "note": "Its flat form's atoms differ in height by 0.9 Å, so that form isn't a level layer.", "energies_eV": {"heaped less flat, for the whole cluster (positive if flat is lower)": {"r²SCAN+rVV10": -0.9, "PBEsol": -0.91, "rev-vdW-DF2": -0.66, "HSE06+D3(BJ)": -0.88}, "binding per atom, against lone adatoms": {"r²SCAN+rVV10": 1.58, "PBEsol": 1.57, "rev-vdW-DF2": 1.38, "HSE06+D3(BJ)": 1.41}, "binding of the last atom, against a lone adatom": {"r²SCAN+rVV10": 2.59, "PBEsol": 2.56, "rev-vdW-DF2": 2.22}, "energy per atom over the bulk metal": {"r²SCAN+rVV10": 1.44, "PBEsol": 1.44, "rev-vdW-DF2": 1.27}, "binding per atom, against free atoms": {"r²SCAN+rVV10": 2.3, "PBEsol": 2.37, "rev-vdW-DF2": 2.08, "HSE06+D3(BJ)": 2.24}, "binding against two clusters, of 4 and 2 atoms": {"r²SCAN+rVV10": 3.56, "PBEsol": 3.71, "rev-vdW-DF2": 3.14, "HSE06+D3(BJ)": 3.26}, "binding against two clusters, of 3 and 3 atoms": {"r²SCAN+rVV10": 3.26, "PBEsol": 3.31, "rev-vdW-DF2": 2.94}}, "agreement_on_the_sign": {"heaped less flat, for the whole cluster (positive if flat is lower)": "all 4 methods agree", "binding per atom, against lone adatoms": "all 4 methods agree"}, "reacted_over_the_lowest_intact_in_r²SCAN+rVV10_eV": -1.25, "structures_in_r²SCAN+rVV10": {"surface_cell_ang": [[12.86, 0.0], [-2.05, 12.69]], "flat": {"shape": "three-dimensional", "raised_atoms": 0, "distances_between_neighbours_ang": [2.46, 2.5, 2.52, 2.54, 2.56, 2.64, 2.67, 2.82, 2.85], "each_atom's_nearest_in_the_slab_ang": ["O 2.05", "O 2.02", "H 2.82", "H 2.59", "H 2.86", "O 3.65"], "heights_over_the_clean_slab's_highest_atom_but_H_ang": [1.83, 1.94, 1.78, 1.71, 2.07, 2.65], "largest_move_of_a_slab_atom_but_H_ang": 0.4, "atoms'_Hirshfeld_moments_muB": [0.1, -0.2, 0.0, 0.1, 0.1, 0.0], "moment_of_the_cell_muB": 0.0, "highest_filled_and_lowest_empty_level_on_the_mesh_from_the_vacuum_eV": [-4.4, -3.6], "binding_within_the_cluster_lifted_off_and_frozen_eV": 11.39, "binding_of_that_frozen_cluster_to_the_slab_eV": 1.52, "distance_to_its_periodic_image_ang": 7.1, "atoms_from_its_middle_ang": ["Al 0.71 -2.08 -0.17", "Al -3.03 0.92 -0.06", "Al -0.82 2.14 -0.22", "Al 3.08 -1.12 -0.29", "Al 1.15 0.70 0.07", "Al -1.09 -0.56 0.66"], "nearest_slab_atoms_ang": ["O -3.67 0.47 -1.91", "O 0.05 -2.82 -1.97", "H -3.83 -0.49 -1.98", "H 5.03 -0.02 -1.59", "H 0.03 -3.80 -2.05", "H 1.49 3.03 -1.56", "Si 0.16 -2.02 -3.43"]}, "heaped": {"shape": "three-dimensional", "raised_atoms": 3, "distances_between_neighbours_ang": [2.5, 2.51, 2.52, 2.52, 2.53, 2.54, 2.57, 2.69, 2.74, 3.05, 3.31], "each_atom's_nearest_in_the_slab_ang": ["H 3.28", "H 2.81", "O 1.98", "H 3.21", "O 2.01", "O 4.34"], "heights_over_the_clean_slab's_highest_atom_but_H_ang": [2.31, 2.08, 1.05, 3.31, 1.28, 3.9], "largest_move_of_a_slab_atom_but_H_ang": 0.48, "atoms'_Hirshfeld_moments_muB": [0.0, 0.0, 0.0, 0.0, 0.0, 0.0], "moment_of_the_cell_muB": 0.0, "highest_filled_and_lowest_empty_level_on_the_mesh_from_the_vacuum_eV": [-4.42, -3.22], "binding_within_the_cluster_lifted_off_and_frozen_eV": 12.11, "binding_of_that_frozen_cluster_to_the_slab_eV": 1.7, "distance_to_its_periodic_image_ang": 9.1, "atoms_from_its_middle_ang": ["Al -2.10 -0.35 -0.01", "Al -0.12 -1.92 -0.24", "Al 1.72 -0.54 -1.27", "Al 1.56 0.66 0.99", "Al -0.24 1.02 -1.05", "Al -0.83 1.13 1.58"], "nearest_slab_atoms_ang": ["O 3.14 -0.98 -2.58", "O -0.69 2.16 -2.64", "H -0.89 3.08 -2.43", "H 4.08 -0.86 -2.33", "H 2.23 2.12 -1.78", "H -2.25 -3.29 -1.44", "Si 2.88 -1.56 -4.14", "Si -0.93 1.61 -4.21", "O 1.33 -1.90 -4.34", "O -0.03 0.30 -4.35"]}, "reacted": {"shape": "three-dimensional", "distances_between_neighbours_ang": [2.5, 2.55, 2.57, 2.57, 2.63, 2.66, 2.66, 2.68, 2.74, 2.91], "each_atom's_nearest_in_the_slab_ang": ["O 3.63", "H 1.84", "O 2.06", "H 3.26", "O 3.31", "H 1.71, O 1.77, O 2.03"], "heights_over_the_clean_slab's_highest_atom_but_H_ang": [2.27, 3.36, 1.97, 2.97, 2.98, 0.94], "slab_bonds_parted": {"H–O": 1}, "largest_move_of_a_slab_atom_but_H_ang": 0.28, "atoms'_Hirshfeld_moments_muB": [0.1, 0.2, -0.5, 0.0, 0.1, 0.0], "moment_of_the_cell_muB": 0.0, "highest_filled_and_lowest_empty_level_on_the_mesh_from_the_vacuum_eV": [-4.33, -3.31], "distance_to_its_periodic_image_ang": 8.1, "atoms_from_its_middle_ang": ["Al 0.97 1.88 -0.15", "Al 0.01 -2.45 0.94", "Al -1.54 2.30 -0.44", "Al -0.92 0.04 0.55", "Al 1.67 -0.41 0.57", "Al -0.18 -1.35 -1.47"], "nearest_slab_atoms_ang": ["H -0.01 -2.93 -0.83", "O -1.35 -1.40 -2.79", "O 1.53 -1.50 -2.55", "O -1.86 1.83 -2.42", "H -1.87 0.85 -2.45", "H 1.88 -2.41 -2.48", "Si -1.72 -2.15 -4.16", "O 0.71 0.28 -4.22", "Si 1.99 -0.63 -3.91"]}}, "states_in_HSE06+D3(BJ)": {"flat": {"moment_of_the_cell_muB": 0.0, "highest_filled_and_lowest_empty_level_on_the_mesh_from_the_vacuum_eV": [-4.57, -3.41]}, "heaped": {"moment_of_the_cell_muB": 0.0, "highest_filled_and_lowest_empty_level_on_the_mesh_from_the_vacuum_eV": [-4.55, -3.01]}, "clean slab": {"band_edges_from_the_vacuum_on_a_2x2_mesh_through_Gamma_eV": [-9.17, -1.4]}, "D3's_part_of_heaped_less_flat_which_can_jump_with_coordination_eV": 0.13}, "lone_adatom": {"binding_against_the_free_atom_eV": {"r²SCAN+rVV10": 0.72, "PBEsol": 0.8, "rev-vdW-DF2": 0.7, "HSE06+D3(BJ)": 0.83}, "in_r²SCAN+rVV10": {"each_atom's_nearest_in_the_slab_ang": ["O 2.20"], "heights_over_the_clean_slab's_highest_atom_but_H_ang": [1.43], "largest_move_of_a_slab_atom_but_H_ang": 0.23, "bader_charge_e": 0.23, "atoms'_Hirshfeld_moments_muB": [0.7], "moment_of_the_cell_muB": 1.0, "highest_filled_and_lowest_empty_level_on_the_mesh_from_the_vacuum_eV": [-3.32, -1.91]}}, "free_atom's_unpaired_electrons": {"r²SCAN+rVV10": 1.0, "PBEsol": 1.0, "rev-vdW-DF2": 1.0, "HSE06+D3(BJ)": 1.0}, "bulk_metal_cohesive_energy_eV": {"r²SCAN+rVV10": 3.74, "PBEsol": 3.81, "rev-vdW-DF2": 3.35}, "clean_slab_in_r²SCAN+rVV10": {"band_edges_from_the_vacuum_on_a_2x2_mesh_through_Gamma_eV": [-8.31, -1.59]}, "other_runs": "Those of the lone adatom, the clean slab and the other references are in this pair's record of two atoms, and each smaller cluster's in its own.", "notes_on_the_results": {"doubts": ["Under the flat cluster of 5, a slab atom over 4.5 Å away moved by 1.5 Å, so its energy may include a change of the surface itself.", "Under the heaped cluster, a slab atom over 4.5 Å away moved by 1.5 Å, so its energy may include a change of the surface itself.", "With 3, 4, 5 and 6 Al a reacted structure lies lower in r²SCAN+rVV10, so the intact ones that the energies use are only metastable."]}, "run_times": ["relaxations with a learned potential, and not DFT, 5 runs (118 atoms): 1 to 42 s each on one shared H100.", "search for a cluster's structures on the learned potential PET-MAD-S v1.6.0 (118 atoms): 844 s on 8 vCPUs (Intel Xeon).", "search for a cluster's structures on the learned potential PET-OMat-S v1.0.0 (118 atoms): 1,186 s on 8 vCPUs (AMD EPYC).", "r²SCAN+rVV10 points of a first look at a cluster, in the DFT code, 9 runs (118 atoms): 91 to 1,318 s each on 8 vCPUs (AMD EPYC, AMD EPYC 9755, Intel Xeon).", "r²SCAN+rVV10 points of a first look at a cluster (first steps chosen on PET-MAD-S v1.6.0, corrected to them), in the DFT code, 5 runs (118 atoms): 139 to 287 s each on 8 vCPUs (AMD EPYC, AMD EPYC 9755, Intel Xeon).", "r²SCAN+rVV10 points of a first look at a cluster (first steps chosen on PET-OMat-S v1.0.0, corrected to them), in the DFT code, 7 runs (118 atoms): 122 to 444 s each on 8 vCPUs (AMD EPYC, AMD EPYC 9755, Intel Xeon).", "r²SCAN+rVV10 points that relax a cluster, in the DFT code, 7 runs (118 atoms): 55 to 411 s each on 8 vCPUs (AMD EPYC, AMD EPYC 9755, Intel Xeon).", "r²SCAN+rVV10 points that relax a cluster (first steps chosen on PET-MAD-S v1.6.0, corrected to them), in the DFT code (118 atoms): 410 s on 8 vCPUs (AMD EPYC).", "r²SCAN+rVV10 points that relax a cluster (first steps chosen on PET-OMat-S v1.0.0, corrected to them), in the DFT code (118 atoms): 593 s on 8 vCPUs (Intel Xeon).", "r²SCAN+rVV10 points that relax a cluster, with the search for lower states, in the DFT code, 4 runs (118 atoms): 224 to 1,105 s each on 16 vCPUs (AMD EPYC, AMD EPYC 9755, Intel Xeon).", "r²SCAN+rVV10 points that relax a cluster, with the search for lower states (first steps chosen on PET-MAD-S v1.6.0, corrected to them), in the DFT code (118 atoms): 508 s on 16 vCPUs (AMD EPYC 9755).", "PBEsol points that relax a cluster, with the search for lower states, in the DFT code, 2 runs (118 atoms): 202 to 226 s each on 16 vCPUs (AMD EPYC).", "rev-vdW-DF2 points that relax a cluster, with the search for lower states, in the DFT code, 2 runs (118 atoms): 403 to 453 s each on 16 vCPUs (AMD EPYC, Intel Xeon).", "HSE06+D3(BJ) single point of a cluster on its slab, with the search for lower states, in the DFT code, 2 runs (118 atoms): 1,115 to 9,239 s each on 32 vCPUs (Intel Xeon).", "r²SCAN+rVV10 single points of a cluster lifted off its slab, with the search for lower states, in the DFT code, 2 runs (6 atoms): 255 to 300 s each on 8 vCPUs (AMD EPYC 9755)."]}